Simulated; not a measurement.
{"series": "Single impacts of Ar on hydroxylated monoclinic HfO₂(-111), with 2.3 terminal OH, 2.3 bridging OH and 2.3 H₂O per nm², along the normal, aimed at a point 0.1 Å from the highest Hf atom", "what_changes": "the impact's energy", "about": "These values are gathered from the members' own records, and the series may have further members that aren't given here. A pair of members is compared in the methods that have both. The methods disagree on it if two put it in opposite orders, each by more than any stated margin, and it's otherwise too close to tell if one is within that margin. Signs are counted likewise. A percentage is null where the mean size is within the margin. Agreement between methods doesn't show that they're right.", "quantities": [{"quantity": "the share of its energy that the projectile takes away, in %", "methods_and_checks": ["Each value is from one trajectory of a neutral atom into a slab at rest, by Born–Oppenheimer dynamics in VASP in the functional that is named. It hasn't been checked against measurements. The periodic cells are small, which can change what leaves and the damage. Such cells were tested against much larger ones with Ar, on a learned potential. Where either cell lost an atom off its top, both lost as many in about 70%. The counts of broken bonds differed by 28% of their mean. Bonds are judged by distance."], "members": [{"member": "25 eV", "note": "In r²SCAN: The Ar is reflected, and keeps 10.85 eV (43.4% of its energy). Nothing else leaves within 541 fs. No bond is left broken or new. Its own record lists a doubt.", "r²SCAN": 43.4}, {"member": "50 eV", "note": "In r²SCAN: The Ar is reflected, and keeps 21.24 eV (42.5% of its energy). Nothing else leaves within 420 fs. Once relaxed, atoms of the slab that have moved by over 1 Å: 1 H (it began 0.1 Å above the host's top). The furthest move is 2.06 Å. Bonds between its remaining atoms that are broken: none. New ones: none. That is only a rearrangement, within 0.2 eV of the untouched slab's energy. Its own record lists a doubt.", "r²SCAN": 42.5}]}, {"quantity": "the projectile's greatest depth beneath the host's highest atom, in Å", "methods_and_checks": ["Each value is from one trajectory of a neutral atom into a slab at rest, by Born–Oppenheimer dynamics in VASP in the functional that is named. It hasn't been checked against measurements."], "members": [{"member": "25 eV", "note": "Its own record lists a doubt.", "r²SCAN": 0.59}, {"member": "50 eV", "note": "Its own record lists a doubt.", "r²SCAN": 0.79}]}, {"quantity": "the greatest kinetic energy of any of the slab's atoms, in eV", "methods_and_checks": ["Each value is from one trajectory of a neutral atom into a slab at rest, by Born–Oppenheimer dynamics in VASP in the functional that is named. It hasn't been checked against measurements."], "members": [{"member": "25 eV", "note": "Its own record lists a doubt.", "r²SCAN": 10.88}, {"member": "50 eV", "note": "Its own record lists a doubt.", "r²SCAN": 24.59}]}, {"quantity": "the potential energy at the step with the greatest force on the projectile, in eV", "methods_and_checks": ["Single points in VASP on structures from one r²SCAN trajectory for each member, counted from the slab at rest and the projectile far away. All the methods share those structures, and what an impact leaves is partly chance, so their agreement doesn't make a jump between members a trend. No such energy has been checked against a measurement."], "members": [{"member": "25 eV", "note": "Its own record lists a doubt.", "r²SCAN": 20.11, "r²SCAN+rVV10": 19.91, "PBEsol": 19.36, "RPBE": 20.98}, {"member": "50 eV", "note": "Its own record lists a doubt.", "r²SCAN": 40.55, "r²SCAN+rVV10": 40.35, "PBEsol": 39.43, "RPBE": 41.41}], "agreement": {"margin": 0.2, "all methods": {"on_each_member's_sign": {"agree": 2, "disagree": 0}, "on_each_pair's_order": {"agree": 1, "disagree": 0}}, "r²SCAN+rVV10 against r²SCAN": {"on_each_member's_sign": {"agree": 2, "disagree": 0}, "on_each_pair's_order": {"agree": 1, "disagree": 0}, "mean_difference": -0.2, "mean_absolute_difference_as_percent_of_the_mean_size": 0.7, "mean_absolute_difference_in_changes_between_members_as_percent_of_their_mean_size": 0.0}, "PBEsol against r²SCAN": {"on_each_member's_sign": {"agree": 2, "disagree": 0}, "on_each_pair's_order": {"agree": 1, "disagree": 0}, "mean_difference": -0.935, "mean_absolute_difference_as_percent_of_the_mean_size": 3.1, "mean_absolute_difference_in_changes_between_members_as_percent_of_their_mean_size": 1.8}, "RPBE against r²SCAN": {"on_each_member's_sign": {"agree": 2, "disagree": 0}, "on_each_pair's_order": {"agree": 1, "disagree": 0}, "mean_difference": 0.865, "mean_absolute_difference_as_percent_of_the_mean_size": 2.9, "mean_absolute_difference_in_changes_between_members_as_percent_of_their_mean_size": 0.0}}}]}